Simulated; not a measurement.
{"property": "how strain changes a point defect's energies", "host": "wurtzite GaN", "formula": "GaN", "defect": "O on a site of N paired with an interstitial F", "symbol": "O_N–F_i", "method": "Plane-wave PAW DFT, in a supercell of 156 sites with one k-point away from Γ, Gaussian smearing of 0.01 eV and no symmetry, at 0 K and without vibrations, dispersion or spin–orbit coupling. Each charge starts from its own lowest site, structure and spin, which a search of many sites, rebonded shapes and random moves had found in r²SCAN and HSE06, without strain and with an older build. HSE06 relaxed the atoms to 0.005 eV/Å without strain, and to 0.01 at each strain of the series. DD-r²SCAN and r²SCAN each moved the atoms again, without strain. Each method has its own lattice and elastic constants, and its cutoff's middle is 510 eV in HSE06, 570 eV in DD-r²SCAN and 570 eV in r²SCAN. DD-r²SCAN is a dielectric-dependent global hybrid on r²SCAN, whose 18.4% of exact exchange is the inverse of r²SCAN's optical permittivity. G₀W₀ gives only the slope of the host's gap, on r²SCAN's orbitals and lattice and among 6×6×2 k-points, and warned that its gap or screening isn't converged. Each relaxed cell was searched for lower electronic states. A strained one starts from the unstrained structure and magnetic order, so another form may come lower under strain. Dipoles come from the stress less the perfect supercell's, averaged over the defect's own symmetry.", "known_error": "Against measurements, and as a share of their mean size, HSE06 missed the volumes of 12 dopants in Si, Ge, GaAs and diamond by 20% on average, the pressure shifts of 16 levels in Si, Ge, GaAs and InP by 19%, and the traceless dipoles of 6 defects in Si and diamond by 26%, with every clear sign right. Most of those levels' shifts are largely the band's own. No other host was checked, and so no oxide or nitride.", "definitions": "Strain and stress are positive in tension. The conventional cell's a lies along x and its b in the plane of x and y, and tensors are listed as xx, yy, zz, yz, xz and xy. The elastic dipole is minus the formation energy's slope in the strain, with the atoms' chemical potentials fixed. The relaxation volume is that energy's slope in the pressure, where 1 Å³ is 6.24 meV/GPa. It's the crystal's change of volume at a fixed number of sites. An atom's listed neighbours are only its nearest, and may leave out bonds that are over about a tenth longer. Under biaxial strain the crystal is a film on the named plane with a free face, and under uniaxial stress a bar along the named direction with free sides, both by linear elasticity. The values hold only for the printed form and its copies under the host's symmetry. Any form on an unlike site or along an unlike bond (basal instead of along c, or the reverse) wasn't strained, though it can lie close in energy and have slopes of the other sign.", "notes": ["By the search it can also take the charge +2, at which it wasn't strained.", "At a biaxial strain of +2% in HSE06, the charge 0 may have changed its form, as an atom moved 0.31 Å."], "host_crystal": {"space_group": "P6_3mc", "a_b_c_Å": {"HSE06": [3.185, 3.185, 5.178], "DD-r²SCAN": [3.171, 3.171, 5.157], "r²SCAN": [3.184, 3.184, 5.184]}, "volume_per_atom_Å3": {"HSE06": 11.37, "DD-r²SCAN": 11.23, "r²SCAN": 11.38}, "bulk_modulus_GPa": {"HSE06": 199, "DD-r²SCAN": 209, "r²SCAN": 196}, "elastic_constants_in_HSE06_GPa": {"C11": 368, "C12": 134, "C13": 96, "C33": 402, "C44": 101, "C66": 117}, "band_gap_eV": {"HSE06": 3.22, "DD-r²SCAN": 3.81, "r²SCAN": 2.37}, "gap_under_pressure_meV_per_GPa": {"HSE06": 38.6, "DD-r²SCAN": 37.6, "r²SCAN": 35.7, "G₀W₀": 46.2}}, "states": [{"charge": 0, "net_spin_μB": 0, "structure_in_HSE06": {"point_group_within_0.1_Å": "m", "in_words": "One F lies between the sites, with 1 Ga at 1.88 Å, 2 Ga at 2.20 Å and 1 O at 2.22 Å. One O has 3 Ga at 1.85 to 1.96 Å and 1 F at 2.22 Å, and lies 0.49 Å from a site of N, which in the perfect crystal has 4 neighbours at a mean 1.95 Å. The host's other largest moves are Ga by 0.38 Å.", "nearest_atoms_Å": ["F 0.70 -0.40 -0.76", "O -0.70 0.40 0.76", "Ga -2.29 1.32 1.04", "Ga -0.51 0.29 -2.03", "Ga -0.56 -1.54 0.98", "Ga 1.05 1.25 0.98", "Ga 2.58 0.34 -1.64", "Ga 1.00 -2.40 -1.64"]}, "Bader_charges_and_volumes_in_HSE06": "F -0.85 e and 8.8 Å³; O -1.36 e and 12.5 Å³; the perfect host's Ga +1.69 e and 9.1 Å³; the perfect host's N -1.69 e and 13.7 Å³", "elastic_dipole_eV": {"HSE06": [8.2, 8.2, 16.5, 0.3, -0.5, 0.0], "DD-r²SCAN": [8.3, 8.3, 16.1, 0.2, -0.4, 0.0], "r²SCAN": [8.3, 8.2, 15.1, 0.2, -0.3, 0.0]}, "relaxation_volume_Å3": {"HSE06": 8.8, "DD-r²SCAN": 8.4, "r²SCAN": 8.6}, "slopes_of_the_formation_energy": {"meV_per_%_of_biaxial_strain": {"(0 0 1)": {"HSE06": -84, "DD-r²SCAN": -88, "r²SCAN": -94}}, "meV_per_%_of_strain_under_uniaxial_stress": {"[1 0 0]": {"HSE06": -29, "DD-r²SCAN": -30, "r²SCAN": -32}}}}], "agreement_of_the_methods": "Each of the defect's volumes and slopes has 3 methods. Of the 3 that aren't close to zero, they agree on every sign, and their range is a median 10% of the largest size.", "series_in_HSE06": {"hydrostatic_pressure": {"volume_change_%": [-1.5, 0.0, 1.5], "pressure_GPa": [3.09, 0.0, -2.88], "band_gap_eV": [3.341, 3.225, 3.11], "charge_0": {"change_in_formation_energy_meV": [166, 0, -163], "mean_distance_from_F_to_its_1_nearest_Ga_Å": [1.884, 1.883, 1.884], "mean_distance_from_O_to_its_3_nearest_Ga_Å": [1.92, 1.921, 1.925]}}, "biaxial_strain_on_(0 0 1)": {"strain_%": [-2.0, -1.0, 0.0, 1.0, 2.0], "stress_GPa": [-9.77, -4.71, 0.0, 4.37, 8.4], "volume_change_per_unit_strain": 1.52, "band_gap_eV": [3.321, 3.282, 3.225, 3.094, 2.944], "charge_0": {"change_in_formation_energy_meV": [159, 82, 0, -89, -206], "mean_distance_from_F_to_its_1_nearest_Ga_Å": [1.855, 1.868, 1.883, 1.907, 1.944], "mean_distance_from_O_to_its_3_nearest_Ga_Å": [1.88, 1.899, 1.921, 1.957, 2.026]}}, "uniaxial_stress_along_[1 0 0]": {"strain_%": [-1.0, 0.0, 1.0], "stress_GPa": [-3.15, 0.0, 3.02], "volume_change_per_unit_strain": 0.52, "band_gap_eV": [3.206, 3.225, 3.166], "charge_0": {"change_in_formation_energy_meV": [28, 0, -29], "mean_distance_from_F_to_its_1_nearest_Ga_Å": [1.876, 1.883, 1.892], "mean_distance_from_O_to_its_3_nearest_Ga_Å": [1.913, 1.921, 1.93]}}}, "run_times": ["HSE06 relaxation and search for lower states of the perfect supercell, in the DFT code (156 atoms): 30 s on one H200.", "HSE06 relaxation and search for lower states, in the DFT code (157 atoms): 35 s on one H100.", "HSE06 relaxations and searches for lower states under strain of the perfect supercell, in the DFT code, 3 runs (156 atoms): 46 to 88 s each on one H200.", "HSE06 relaxations and searches for lower states under strain, in the DFT code (157 atoms): 179 s on one H200.", "DD-r²SCAN relaxation and search for lower states of the perfect supercell, in the DFT code (156 atoms): 40 s on one H200.", "DD-r²SCAN relaxation and search for lower states, in the DFT code (157 atoms): 38 s on one H200.", "r²SCAN relaxation and search for lower states of the perfect supercell, in the DFT code (156 atoms): 181 s on 8 vCPUs (AMD EPYC).", "r²SCAN relaxation and search for lower states, in the DFT code (157 atoms): 217 s on 8 vCPUs (AMD EPYC)."]}